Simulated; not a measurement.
{"property": "how strain changes a point defect's energies", "host": "zinc-blende BAs", "formula": "BAs", "defect": "Ge on a site of B", "symbol": "Ge_B", "method": "Plane-wave PAW DFT, in a supercell of 256 sites with one k-point away from Γ, Gaussian smearing of 0.01 eV and no symmetry, at 0 K and without vibrations, dispersion or spin–orbit coupling. Each charge starts from its own lowest site, structure and spin, which a search of many sites, rebonded shapes and random moves had found in r²SCAN and HSE06, without strain. HSE06 relaxed the atoms to 0.005 eV/Å without strain, and to 0.01 at each strain of the series. DD-r²SCAN and r²SCAN each moved the atoms again, without strain. Each method has its own lattice and elastic constants, and its cutoff's middle is 390 eV in HSE06, 450 eV in DD-r²SCAN and 450 eV in r²SCAN. DD-r²SCAN is a dielectric-dependent global hybrid on r²SCAN, whose 10.7% of exact exchange is the inverse of r²SCAN's optical permittivity. G₀W₀ gives only the slope of the host's gap, on r²SCAN's orbitals and lattice and among 6×6×6 k-points. Each relaxed cell was searched for lower electronic states, with an open shell's net spin held. A strained one starts from the unstrained structure and magnetic order, so another form may come lower under strain. Dipoles come from the stress less the perfect supercell's, averaged over the defect's own symmetry. Charged formation energies have Kumagai and Oba's correction, with r²SCAN's static permittivity and its slope in the strain. Their dipoles take the band edge's own slope, in place of the program's estimated offset.", "known_error": "Against measurements, and as a share of their mean size, HSE06 missed the volumes of 12 dopants in Si, Ge, GaAs and diamond by 20% on average, the pressure shifts of 16 levels in Si, Ge, GaAs and InP by 19%, and the traceless dipoles of 6 defects in Si and diamond by 26%, with every clear sign right. Most of those levels' shifts are largely the band's own. No other host was checked, and so no oxide or nitride.", "definitions": "Strain and stress are positive in tension. The conventional cell's a lies along x and its b in the plane of x and y, and tensors are listed as xx, yy, zz, yz, xz and xy. The elastic dipole is minus the formation energy's slope in the strain, with the atoms' chemical potentials fixed. The relaxation volume is that energy's slope in the pressure, where 1 Å³ is 6.24 meV/GPa. It's the crystal's change of volume at a fixed number of sites. An atom's listed neighbours are only its nearest, and may leave out bonds that are over about a tenth longer. A charged defect's values depend on where its electrons go, and have the Fermi level tied to the valence band's top unless they name the conduction band. Where a strain splits either edge, dipoles and slopes take its mean, while the series takes the highest valence state and the lowest conduction one. Under biaxial strain the crystal is a film on the named plane with a free face, and under uniaxial stress a bar along the named direction with free sides, both by linear elasticity.", "notes": [], "host_crystal": {"space_group": "F-43m", "a_b_c_Å": {"HSE06": [4.771, 4.771, 4.771], "DD-r²SCAN": [4.773, 4.773, 4.773], "r²SCAN": [4.785, 4.785, 4.785]}, "volume_per_atom_Å3": {"HSE06": 13.58, "DD-r²SCAN": 13.6, "r²SCAN": 13.69}, "bulk_modulus_GPa": {"HSE06": 146, "DD-r²SCAN": 145, "r²SCAN": 140}, "elastic_constants_in_HSE06_GPa": {"C11": 296, "C12": 71, "C44": 160}, "band_gap_eV": {"HSE06": 1.82, "DD-r²SCAN": 1.87, "r²SCAN": 1.38}, "gap_under_pressure_meV_per_GPa": {"HSE06": -6.7, "DD-r²SCAN": -6.5, "r²SCAN": -7.0, "G₀W₀": -5.5}, "dipole_to_add_per_unit_charge_for_the_conduction_band_in_HSE06_eV": [-1.0, -1.0, -1.0, 0.0, 0.0, 0.0]}, "states": [{"charge": 1, "net_spin_μB": 0, "structure_in_HSE06": {"point_group_within_0.04_Å": "-43m", "in_words": "One Ge has 4 As at 2.31 Å, and lies on a site of B, which in the perfect crystal has 4 neighbours at a mean 2.07 Å.", "nearest_atoms_Å": ["Ge 0.00 0.00 0.00", "As 1.34 1.34 1.34", "As 1.34 -1.34 -1.34", "As -1.34 1.34 -1.34", "As -1.34 -1.34 1.34"]}, "Bader_charges_and_volumes_in_HSE06": "Ge +0.51 e and 15.7 Å³; the perfect host's As -0.20 e and 18.5 Å³; the perfect host's B +0.20 e and 8.7 Å³", "elastic_dipole_eV": {"HSE06": [14.7, 14.7, 14.7, 0.0, 0.0, 0.0], "DD-r²SCAN": [14.6, 14.6, 14.6, 0.0, 0.0, 0.0], "r²SCAN": [14.4, 14.4, 14.4, 0.0, 0.0, 0.0]}, "relaxation_volume_Å3": {"HSE06": 16.2, "DD-r²SCAN": 16.2, "r²SCAN": 16.4}, "relaxation_volume_with_the_Fermi_level_at_the_conduction_band_Å3": {"HSE06": 15.2, "DD-r²SCAN": 15.1, "r²SCAN": 15.3}, "slopes_of_the_formation_energy": {"meV_per_%_of_biaxial_strain": {"(0 0 1)": {"HSE06": -224, "DD-r²SCAN": -225, "r²SCAN": -222}}, "meV_per_%_of_strain_under_uniaxial_stress": {"[1 1 0]": {"HSE06": -110, "DD-r²SCAN": -111, "r²SCAN": -109}}}}, {"charge": 0, "net_spin_μB": 1, "structure_in_HSE06": {"point_group_within_0.04_Å": "-43m", "in_words": "One Ge has 4 As at 2.34 Å, and lies on a site of B, which in the perfect crystal has 4 neighbours at a mean 2.07 Å.", "nearest_atoms_Å": ["Ge 0.00 0.00 0.00", "As -1.35 -1.35 1.35", "As 1.35 1.35 1.35", "As -1.35 1.35 -1.35", "As 1.35 -1.35 -1.35"]}, "Bader_charges_and_volumes_in_HSE06": "Ge +0.46 e and 16.0 Å³", "elastic_dipole_eV": {"HSE06": [14.1, 14.1, 14.1, 0.0, 0.0, 0.0], "DD-r²SCAN": [14.1, 14.1, 14.1, 0.0, 0.0, 0.0], "r²SCAN": [13.8, 13.8, 13.8, 0.0, 0.0, 0.0]}, "relaxation_volume_Å3": {"HSE06": 15.5, "DD-r²SCAN": 15.5, "r²SCAN": 15.7}, "slopes_of_the_formation_energy": {"meV_per_%_of_biaxial_strain": {"(0 0 1)": {"HSE06": -215, "DD-r²SCAN": -216, "r²SCAN": -213}}, "meV_per_%_of_strain_under_uniaxial_stress": {"[1 1 0]": {"HSE06": -106, "DD-r²SCAN": -106, "r²SCAN": -105}}}}], "levels": [{"transition": "(+1/0)", "notes": ["In HSE06 and r²SCAN it lies outside the gap."], "above_the_valence_band_eV": {"HSE06": 1.83, "DD-r²SCAN": 1.81, "r²SCAN": 1.43}, "growth_of_its_distance_from_the_valence_band_meV_per_GPa": {"HSE06": -4, "DD-r²SCAN": -4, "r²SCAN": -4}, "growth_of_its_distance_from_the_conduction_band_meV_per_GPa": {"HSE06": -2, "DD-r²SCAN": -2, "r²SCAN": -3}}], "agreement_of_the_methods": "Each of the defect's volumes and slopes has 3 methods. Of the 8 that aren't close to zero, they agree on every sign, and their range is a median 1% of the largest size.", "series_in_HSE06": {"hydrostatic_pressure": {"volume_change_%": [-1.5, 0.0, 1.5], "pressure_GPa": [2.26, 0.0, -2.11], "band_gap_eV": [1.804, 1.819, 1.834], "charge_+1": {"change_in_formation_energy_meV": [224, 0, -217], "the_same_at_the_conduction_band_meV": [209, 0, -203], "mean_distance_from_Ge_to_its_4_nearest_As_Å": [2.305, 2.315, 2.325]}, "charge_0": {"change_in_formation_energy_meV": [215, 0, -209], "mean_distance_from_Ge_to_its_4_nearest_As_Å": [2.327, 2.338, 2.348]}, "(+1/0)_above_the_valence_band_eV": [1.817, 1.827, 1.836], "notes": ["At -1.5%, 0 and +1.5%, (+1/0) lies in the conduction band, so the charge 0 isn't stable in the gap there, though the supercell holds it."]}, "biaxial_strain_on_(0 0 1)": {"strain_%": [-2.0, -1.0, 0.0, 1.0, 2.0], "stress_GPa": [-7.17, -3.45, 0.0, 3.2, 6.18], "volume_change_per_unit_strain": 1.52, "band_gap_eV": [1.547, 1.685, 1.819, 1.603, 1.396], "rise_of_the_valence_top_beyond_its_mean_slope_meV": [111, 53, 0, 99, 195], "what_spin–orbit_coupling_would_add_to_that_rise_meV": [-2, -1, 0, -33, -47], "charge_+1": {"change_in_formation_energy_meV": [568, 279, 0, -123, -245], "the_same_at_the_conduction_band_meV": [296, 145, 0, -339, -668], "mean_distance_from_Ge_to_its_4_nearest_As_Å": [2.296, 2.305, 2.315, 2.325, 2.335]}, "charge_0": {"change_in_formation_energy_meV": [382, 200, 0, -235, -508], "mean_distance_from_Ge_to_its_4_nearest_As_Å": [2.312, 2.325, 2.338, 2.347, 2.352]}, "(+1/0)_above_the_valence_band_eV": [1.641, 1.747, 1.827, 1.714, 1.564], "notes": ["At -2%, -1%, 0, +1% and +2%, (+1/0) lies in the conduction band, so the charge 0 isn't stable in the gap there, though the supercell holds it."]}, "uniaxial_stress_along_[1 1 0]": {"strain_%": [-1.0, 0.0, 1.0], "stress_GPa": [-3.36, 0.0, 3.17], "volume_change_per_unit_strain": 0.75, "band_gap_eV": [1.709, 1.819, 1.705], "rise_of_the_valence_top_beyond_its_mean_slope_meV": [70, 0, 48], "what_spin–orbit_coupling_would_add_to_that_rise_meV": [-26, 0, -14], "charge_+1": {"change_in_formation_energy_meV": [181, 0, -62], "the_same_at_the_conduction_band_meV": [71, 0, -176], "mean_distance_from_Ge_to_its_4_nearest_As_Å": [2.31, 2.315, 2.32]}, "charge_0": {"change_in_formation_energy_meV": [93, 0, -134], "mean_distance_from_Ge_to_its_4_nearest_As_Å": [2.332, 2.338, 2.339]}, "(+1/0)_above_the_valence_band_eV": [1.739, 1.827, 1.754], "notes": ["At -1%, 0 and +1%, (+1/0) lies in the conduction band, so the charge 0 isn't stable in the gap there, though the supercell holds it."]}}, "run_times": ["HSE06 relaxation and search for lower states of the perfect supercell, in the DFT code (256 atoms): 41 s on one H200.", "HSE06 relaxation and search for lower states, in the DFT code, 2 runs (256 atoms): 3,541 to 5,023 s each on 16 vCPUs (AMD EPYC 9755, Intel Xeon Platinum 8488C).", "HSE06 relaxations and searches for lower states under strain of the perfect supercell, in the DFT code, 3 runs (256 atoms): 79 to 138 s each on one H200.", "HSE06 relaxations and searches for lower states under strain, in the DFT code, 2 runs (256 atoms): 19,017 to 34,713 s each on 16 vCPUs (Intel Xeon).", "DD-r²SCAN relaxation and search for lower states of the perfect supercell, in the DFT code (256 atoms): 54 s on one H200.", "DD-r²SCAN relaxation and search for lower states, in the DFT code, 2 runs (256 atoms): 59 to 70 s each on one H100.", "r²SCAN relaxation and search for lower states of the perfect supercell, in the DFT code (256 atoms): 276 s on 16 vCPUs (AMD EPYC).", "r²SCAN relaxation and search for lower states, in the DFT code, 2 runs (256 atoms): 510 to 704 s each on 16 vCPUs (AMD EPYC 9755)."]}